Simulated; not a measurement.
{"property": "energy of a planar fault", "host": "Sc", "host_structure": "hcp", "fault": "coherent twin boundary on (1 0 -1 2)", "series": ["The coherent twin boundary on (1 0 -1 2) in hcp crystals", "Planar faults in hcp Sc"], "definition": "The energy is the excess over the perfect crystal, for each unit of the fault's area. The crystal is mirrored across the boundary.", "method": "r²SCAN, with plane waves and PAW, in a periodic cell of 36 atoms with no vacuum, and two boundaries in its 35 Å. The learned potential PET-MAD relaxed 40 shaken starts, of which 36 covered the two sides' translations, and 4 in cells doubled in the plane. r²SCAN relaxed the ideal structure, the potential's lowest and a shake of the best, with the atoms and the cell's third vector free. No atom was added or removed. The plane waves faded out smoothly about a cutoff of 330 eV, with Gaussian smearing of 0.2 eV, and energies are taken to zero width. It was relaxed on 12×6×2 k-points, and its energy is on 24×11×3. r²SCAN gives the perfect crystal a moment of up to 0.64 μB an atom, though it isn't a magnet, so every run was without spin. PBEsol, RPBE and LDA repeated it as single points on r²SCAN's structures, at 300, 300 and 300 eV. The structures were scaled by 0.983 for PBEsol, 1.009 for RPBE and 0.967 for LDA, which brings the pure host to that functional's own volume. There is no spin–orbit coupling, and no vibration or temperature. Neighbours are listed out to 3.95 Å, or to 1.22 times the nearest one's distance if that is more.", "known_errors": "Boundaries of this sort haven't been checked against measurements. Cells half as long again moved 14 faults' energies by 1.2 mJ/m² (0.5%) on average, and at most by 9 (2.5%). A search with about three times the starts changed none of 19 boundaries drawn at random. A metal's expansion is an estimate, corrected by the finer mesh's stress and a guessed stiffness, and can differ by 0.05 Å from its relaxed structure's.", "fault_energy_mJ_per_m2": {"r2SCAN": 148, "PBEsol": 172, "RPBE": 164, "LDA": 169}, "agreement": "The methods agree on the sign. They span 24, or 15% of their mean size.", "at_the_fault_r2SCAN": {"energy_for_each_cell_of_the_plane_meV": 239.5, "area_of_that_cell_ang2": 25.85, "on_the_coarser_mesh_mJ_per_m2": 149, "expansion_along_the_normal_ang": -0.1, "nearest_inequivalent_atoms": [{"element": "Sc", "height_ang": -5.45, "neighbours_ang": "1 Sc at 3.158, 1 Sc at 3.206, 2 Sc at 3.220, 2 Sc at 3.260, 2 Sc at 3.318, 4 Sc at 3.331"}, {"element": "Sc", "height_ang": -4.12, "neighbours_ang": "2 Sc at 3.232, 1 Sc at 3.245, 1 Sc at 3.254, 2 Sc at 3.260, 2 Sc at 3.302, 4 Sc at 3.328"}, {"element": "Sc", "height_ang": -3.48, "neighbours_ang": "2 Sc at 3.128, 2 Sc at 3.226, 2 Sc at 3.245, 1 Sc at 3.254, 4 Sc at 3.331, 1 Sc at 3.504"}, {"element": "Sc", "height_ang": -2.31, "neighbours_ang": "2 Sc at 3.070, 2 Sc at 3.128, 1 Sc at 3.158, 2 Sc at 3.302, 2 Sc at 3.329, 1 Sc at 3.416, 2 Sc at 3.461"}, {"element": "Sc", "height_ang": -1.6, "neighbours_ang": "2 Sc at 3.177, 1 Sc at 3.191, 2 Sc at 3.232, 2 Sc at 3.245, 2 Sc at 3.329, 2 Sc at 3.365, 1 Sc at 3.416"}, {"element": "Sc", "height_ang": 0.0, "neighbours_ang": "4 Sc at 3.070, 1 Sc at 3.128, 4 Sc at 3.177, 2 Sc at 3.329"}, {"element": "Sc", "height_ang": 0.0, "neighbours_ang": "1 Sc at 3.128, 2 Sc at 3.329, 4 Sc at 3.365, 4 Sc at 3.461, 2 Sc at 3.504"}]}, "starts_on_the_coarser_mesh_r2SCAN": [{"start": "the ideal structure", "atoms": 36, "energy_mJ_per_m2": 148, "sideways_move_from_the_ideal_ang": 0.01, "ended": "as the one given"}, {"start": "the potential's lowest", "atoms": 36, "energy_mJ_per_m2": 150, "sideways_move_from_the_ideal_ang": 3.48}, {"start": "the potential's lowest", "atoms": 36, "energy_mJ_per_m2": 158, "sideways_move_from_the_ideal_ang": 3.86}, {"start": "a shake of the best", "atoms": 36, "energy_mJ_per_m2": 149, "sideways_move_from_the_ideal_ang": 0.01}], "perfect_crystal_r2SCAN": {"space_group": "P6_3/mmc (194)", "unstrained_cell_to_which_the_indices_refer": {"a_ang": 3.329, "b_ang": 3.329, "c_ang": 5.202, "alpha": 90.0, "beta": 90.0, "gamma": 120.0}, "bulk_modulus_at_fixed_shape_and_sites_GPa": 55, "atoms": [{"element": "Sc", "neighbours_ang": "6 Sc at 3.234, 6 Sc at 3.329"}]}, "structure_r2SCAN": {"space_group": "Pmmn (59)", "cell_ang": [[3.329, 0.0, 0.0], [0.0, 7.765, 0.0], [0.0, 0.0, 34.557]], "atoms_ang": ["Sc 1.664 5.227 0.744", "Sc 1.664 0.647 1.403", "Sc 0.000 3.106 2.713", "Sc 0.000 6.258 3.301", "Sc 1.664 0.959 4.633", "Sc 1.664 4.149 5.273", "Sc 0.000 6.523 6.448", "Sc 0.000 2.099 7.159", "Sc 1.664 7.679 8.754", "Sc 1.664 4.550 8.754", "Sc 0.000 2.099 10.350", "Sc 0.000 6.523 11.061", "Sc 1.664 4.149 12.236", "Sc 1.664 0.959 12.875", "Sc 0.000 6.258 14.208", "Sc 0.000 3.106 14.795", "Sc 1.664 0.647 16.105", "Sc 1.664 5.227 16.764", "Sc 0.000 2.783 18.023", "Sc 0.000 7.364 18.682", "Sc 1.664 4.904 19.992", "Sc 1.664 1.753 20.579", "Sc 0.000 7.052 21.912", "Sc 0.000 3.862 22.551", "Sc 1.664 1.487 23.726", "Sc 1.664 5.912 24.437", "Sc 0.000 3.460 26.033", "Sc 0.000 0.332 26.033", "Sc 1.664 5.912 27.628", "Sc 1.664 1.487 28.339", "Sc 0.000 3.862 29.514", "Sc 0.000 7.052 30.154", "Sc 1.664 1.753 31.486", "Sc 1.664 4.904 32.074", "Sc 0.000 7.364 33.384", "Sc 0.000 2.783 34.043"]}, "run_times": ["r²SCAN relaxation of the perfect crystal, in the DFT code (2 atoms): 36 s on 8 vCPUs (AMD EPYC).", "a search of a boundary's structures on the learned potential PET-MAD (36 atoms): 53 s on 16 vCPUs (AMD EPYC).", "r²SCAN relaxation of a fault, with single points of it and of the perfect crystal, in the DFT code (36 atoms): 1,670 s on 16 vCPUs (Intel Xeon).", "PBEsol search for the perfect crystal's volume, in the DFT code (2 atoms): 21 s on 8 vCPUs (Intel Xeon).", "PBEsol single points on r²SCAN's structures, in the DFT code (36 atoms): 105 s on 16 vCPUs (AMD EPYC).", "RPBE search for the perfect crystal's volume, in the DFT code (2 atoms): 21 s on 8 vCPUs (Intel Xeon).", "RPBE single points on r²SCAN's structures, in the DFT code (36 atoms): 152 s on 16 vCPUs (Intel Xeon).", "LDA search for the perfect crystal's volume, in the DFT code (2 atoms): 22 s on 8 vCPUs (Intel Xeon).", "LDA single points on r²SCAN's structures, in the DFT code (36 atoms): 97 s on 16 vCPUs (AMD EPYC)."]}